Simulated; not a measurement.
{"material": "R-3m PdCoO₂(0001) on Pnma Sn₂S₃(001)", "family": "metals on semiconductors and insulators", "design": {"substrate": "Sn2S3", "film": "PdCoO2", "fit": 1}, "method": "One abrupt interface between two stoichiometric slabs in vacuum, at 0 K, with the film strained to the substrate. Indices are on the axes of each space group's standard setting. Each crystal was relaxed beforehand in r²SCAN+rVV10 in VASP. The learned potential PET-MAD ranked its faces and endings, and with D3 chose the arrangement, and but for magnetic metals and some other magnets set the film's thinning and inner displacements and each slab's far face, which DFT holds as they are. r²SCAN+rVV10 in our DFT code (PAW, 480 eV, dipole correction) relaxed up to 6 Å on each side of the interface, and the same atoms of each slab alone, for up to three pairs of endings. The values are those of the pair with the highest work of separation less the cost of its two cuts, which is the potential's less what the bare slabs gain in DFT. Band edges are those of the unstrained bulk crystals in HSE06, plus any spin–orbit shift from r²SCAN in VASP, lined up by the atoms' potentials in each slab's middle, and followed to the interface along any field there.", "check_against_measurements": {"summary": "The barriers were compared with published measurements on 249 pairs, whatever face was measured and with a pair's two barriers related by its measured gap, and were 0.45 eV off for electrons and 0.53 for holes (root mean square), with the largest misses on wide gaps. Their differences between two substrates under one metal beat predicting none, though for electrons only narrowly without the gaps of over 5 eV, but those between two metals on one substrate didn't: they were 0.44 eV off against 0.38, though 70% of those measured at 0.2 eV or more had the right sign. The works were compared with those of 62 pairs, mostly from liquid drops on ceramics or glass and then raised by 28% (the median by which the solid metals' calculated surface energies exceed their liquids' measured surface tensions), and were 0.76 J/m² too high on average, most of all on nitrides, SiC and diamond, and their differences were worse than predicting none (1.04 against 0.54 J/m²). The dipole is unchecked. Where two metals' barriers were calculated to differ by 0.65 eV or more, the measured difference was typically a third of that, so a ranking of metals is the calculation's, and may not hold in real contacts. The 25 electron barriers that were calculated at 0.6 eV or less, with 1.5 eV or more for holes, were 0.5 eV too low on average. About a fifth of the library was added after this comparison: most of its magnets, ordered alloys and semimetals, every crystal of over 24 atoms, and those with Pr, Nd or a noble gas. Eleven electron barriers with those metals, seven of them Cr's, were then 0.77 eV off, or 0.43 without Cr on BN, which was 2.2 eV too low. Three more were stopped unfinished.", "properties": {"electron barrier": {"bar": "missed, with an error in a change of substrate of 0.63 eV, against a bar of 0.40 and 1.31 for predicting no change", "least_change_taken_as_resolved": "0.65 eV"}, "hole barrier": {"bar": "missed, with an error in a change of substrate of 0.80 eV, against a bar of 0.40 and 1.71 for predicting no change", "least_change_taken_as_resolved": "0.8 eV"}}, "failed": {"a barrier's change between two metals on one substrate": "an error of 0.44 eV, against a bar of 0.40 and 0.38 for predicting no change", "work of separation": "an error in a change of 1.04 J/m², against a bar of 0.45 and 0.54 for predicting no change"}}, "known_limit": "Against measurements of liquid metals on crystals with a gap, this method's works of separation did worse than predicting no change. They are those of ideal, clean faces, and can be many times the measured ones, above all on diamond, SiC and nitrides.", "warnings": ["Nothing tests how far the two crystals would react in time, or whether this interface could be grown. Other faces, endings or oxygen contents can give very different values."], "caution": "Some of these results are doubtful; see the notes after them.", "substrate": {"formula": "Sn2S3", "space_group": "Pnma", "lattice_lengths_A": [8.954, 3.755, 14.103], "face": "(001)", "cells_in_the_ending": 1, "outer_planes_before_relaxing": "S, Sn at 0.6 Å, S at 1.5 Å, Sn at 2.3 Å", "on_the_relaxed_bare_face": "each element's outermost atom lies at a depth of 0.0 Å for S and 0.7 Å for Sn", "hse06_gap_eV": 1.22, "r2scan_rvv10_gap_without_spin_orbit_coupling_eV": 0.81, "spin_orbit_coupling_included": true, "bare_ionisation_energy_eV": 5.61, "bare_electron_affinity_eV": 4.39}, "film": {"formula": "PdCoO2", "space_group": "R-3m", "lattice_lengths_A": [2.817, 2.817, 17.74], "face": "(0001)", "cells_in_the_ending": 1, "outer_planes_before_relaxing": "Pd, O at 2.0 Å, Co at 3.0 Å", "on_the_relaxed_bare_face": "each element's outermost atom lies at a depth of 0.0 Å for Pd, 2.0 Å for O and 3.0 Å for Co", "note": "The lattice lengths are the unstrained crystal's, and the bare levels the strained film's.", "bare_work_function_eV": 4.57}, "fit": "10 cells of PdCoO₂(0001) on 2 of Sn₂S₃(001), with [41-50] along [010], in 67.3 Å² and 160 atoms; the film is strained by +2.4% and −4.5% in the plane and +0.7% along its normal", "values": {"electron_barrier_eV": 0.53, "hole_barrier_eV": 0.69, "work_of_separation_J_per_m2": 2.13, "shortest_distance_across_A": 2.26, "interface_dipole_eV": -0.35}, "standard_errors": {}, "definitions": {"electron_barrier_eV": "The substrate's conduction edge less the Fermi level.", "hole_barrier_eV": "The Fermi level less the substrate's valence edge.", "work_of_separation_J_per_m2": "The energy to part the interface into two relaxed slabs, with the film still strained.", "shortest_distance_across_A": "The shortest distance between an atom of the substrate and one of the film.", "interface_dipole_eV": "How far joining raises the film's levels against the substrate's, from where a common vacuum level puts them."}, "search": ["the learned potential PET-MAD, with D3's dispersion, relaxed 32 placings of 2 pairs of endings, and has a work of separation of 1.99 J/m² for this one", "Sn₂S₃ ends, before relaxing and in one cell of its face, in S, Sn at 0.6 Å, S at 1.5 Å, Sn at 2.3 Å", "PdCoO₂ ends, before relaxing and in one cell of its face, in Pd, O at 2.0 Å, Co at 3.0 Å"], "other_endings": ["in the same DFT with PdCoO₂ ending in O, Co at 1.0 Å, O at 1.9 Å, which ranks 1.43 J/m² behind: electron barrier 1.09 eV, hole barrier 0.13 eV, dipole +2.43 eV and work of separation 0.74 J/m², with a bare work function of 7.91 eV for PdCoO₂ and O–S nearest across (its joined cell's furthest atom, of Sn, moved 0.89 Å; less sure, for charge in r²SCAN's own bands)"], "bonding": "shortest distance across 2.26 Å (Pd–S, the film's atom first); contacts within 1.17 times their covalent radii and 0.7 Å of both atoms' shortest: Pd–S 11.9 per nm² at 2.26–2.38 Å, Pd–Sn 4.5 per nm² at 2.50–2.95 Å", "structure": {"cell_A": [[-7.51, 0.0, 0.0], [-3.755, -8.954, 0.0], [0.0, 0.0, 51.84]], "symbols": "S Sn S Sn S S Sn S Sn S S Sn S Sn S S Sn S Sn S S Sn S Sn S S Sn S Sn S S Sn S Sn S S Sn S Sn S S Sn S Sn S S Sn S Sn S S Sn S Sn S S Sn S Sn S S Sn S Sn S S Sn S Sn S S Sn S Sn S S Sn S Sn S O Co O Pd O Co O Pd O Co O Pd O Co O Pd O Co O Pd O Co O Pd O Co O Pd O Co O Pd O Co O Pd O Co O Pd O Co O Pd O Co O Pd O Co O Pd O Co O Pd O Co O Pd O Co O Pd O Co O Pd O Co O Pd O Co O Pd O Co O Pd", "substrate_atoms": 80, "positions_from_the_learned_potential_A": [[-4.7, -1.91, 6.74], [-6.57, -0.22, 7.46], [-6.58, -4.73, 8.21], [-4.7, -3.11, 8.95], [-4.7, -7.51, 9.73], [-6.57, -1.5, 9.75], [-6.57, -5.93, 10.48], [-4.69, -4.29, 11.24], [-4.69, -8.78, 12.12], [-6.57, -7.04, 12.74], [-6.57, -2.56, 13.81], [-4.69, -4.31, 14.43], [-4.69, -8.78, 15.3], [-6.57, -1.46, 16.07], [-6.57, -5.93, 16.75], [-4.69, -3.02, 16.85], [-4.69, -7.49, 17.53], [-6.57, -0.18, 18.3], [-6.57, -4.65, 19.17], [-4.69, -6.39, 19.79], [-4.69, -1.92, 20.86], [-6.57, -0.17, 21.48], [-6.57, -4.65, 22.35], [-4.69, -3.01, 23.12], [-4.69, -7.5, 23.8], [-6.57, -1.45, 23.91], [-6.57, -5.94, 24.58], [-4.69, -4.3, 25.35], [-4.69, -8.78, 26.22], [-6.57, -7.04, 26.84], [-6.57, -2.56, 27.91], [-4.69, -4.31, 28.53], [-4.82, -8.6, 29.36], [-6.59, -1.21, 30.13], [-6.54, -5.74, 30.72], [-4.57, -2.88, 31.15], [-4.64, -7.33, 31.66], [-6.41, -0.02, 33.35], [-6.63, -3.82, 32.82], [-4.55, -5.34, 33.41], [-0.94, -1.91, 6.74], [-2.82, -0.22, 7.46], [-2.82, -4.73, 8.21], [-8.45, -3.11, 8.95], [-8.45, -7.51, 9.73], [-2.82, -1.5, 9.75], [-2.82, -5.93, 10.48], [-8.45, -4.29, 11.24], [-8.45, -8.78, 12.12], [-10.33, -7.04, 12.74], [-2.82, -2.56, 13.81], [-8.45, -4.31, 14.43], [-8.45, -8.78, 15.3], [-2.82, -1.46, 16.07], [-2.82, -5.93, 16.75], [-8.45, -3.02, 16.85], [-8.45, -7.49, 17.53], [-2.82, -0.18, 18.3], [-2.82, -4.65, 19.17], [-8.45, -6.39, 19.79], [-0.94, -1.92, 20.86], [-2.82, -0.17, 21.48], [-2.82, -4.65, 22.35], [-8.45, -3.01, 23.12], [-8.45, -7.5, 23.8], [-2.82, -1.45, 23.91], [-2.82, -5.94, 24.58], [-8.45, -4.3, 25.35], [-8.45, -8.78, 26.22], [-10.33, -7.04, 26.84], [-2.82, -2.56, 27.91], [-8.45, -4.31, 28.53], [-8.34, -8.62, 29.34], [-2.82, -1.3, 30.0], [-2.76, -6.04, 30.5], [-8.6, -2.93, 31.06], [-8.38, -7.28, 31.55], [-6.63, -8.76, 32.86], [-2.82, -3.32, 32.99], [-8.5, -5.59, 33.48], [-6.8, -1.66, 45.1], [-0.31, -0.45, 44.21], [-5.09, -8.19, 43.21], [-5.08, -8.2, 41.24], [-5.06, -8.21, 39.25], [-6.86, -1.62, 38.26], [-0.41, -0.42, 37.29], [-0.31, -0.39, 35.17], [-1.54, -3.45, 45.1], [-2.56, -2.24, 44.21], [-3.59, -1.03, 43.21], [-3.58, -1.04, 41.24], [-3.57, -1.02, 39.25], [-1.61, -3.4, 38.3], [-2.63, -2.19, 37.33], [-2.6, -2.27, 35.25], [-4.17, -2.55, 45.1], [-5.19, -1.34, 44.21], [-6.22, -0.13, 43.21], [-6.21, -0.14, 41.24], [-6.18, -0.15, 39.23], [-4.23, -2.5, 38.29], [-5.24, -1.33, 37.28], [-5.29, -1.32, 35.14], [-8.67, -6.13, 45.1], [-2.18, -4.93, 44.21], [-3.21, -3.72, 43.21], [-3.21, -3.72, 41.24], [-3.21, -3.72, 39.26], [-8.73, -6.1, 38.29], [-2.28, -4.87, 37.36], [-2.14, -4.98, 35.34], [-3.79, -5.24, 45.1], [-4.81, -4.03, 44.21], [-5.84, -2.82, 43.21], [-5.83, -2.83, 41.24], [-5.84, -2.82, 39.25], [-3.87, -5.2, 38.3], [-4.89, -3.96, 37.36], [-4.82, -4.05, 35.31], [-6.42, -4.34, 45.1], [-7.44, -3.14, 44.21], [-0.96, -1.92, 43.21], [-0.95, -1.93, 41.24], [-0.94, -1.92, 39.25], [-6.49, -4.3, 38.3], [-7.53, -3.09, 37.32], [-7.41, -3.11, 35.21], [-3.42, -7.92, 45.1], [-4.44, -6.72, 44.21], [-5.47, -5.51, 43.21], [-5.46, -5.51, 41.24], [-5.46, -5.53, 39.26], [-3.47, -7.9, 38.27], [-4.51, -6.71, 37.34], [-4.53, -6.62, 35.28], [-6.05, -7.03, 45.1], [-7.07, -5.82, 44.21], [-8.1, -4.61, 43.21], [-8.09, -4.62, 41.24], [-8.08, -4.62, 39.26], [-6.1, -7.01, 38.29], [-7.1, -5.79, 37.35], [-7.2, -5.86, 35.31], [-1.91, -0.76, 45.1], [-6.69, -8.51, 44.21], [-7.72, -7.3, 43.21], [-7.71, -7.31, 41.24], [-7.71, -7.32, 39.24], [-1.98, -0.72, 38.27], [-6.76, -8.47, 37.24], [-6.73, -8.54, 35.12], [-8.3, -8.82, 45.1], [-9.32, -7.61, 44.21], [-2.84, -6.4, 43.21], [-2.83, -6.41, 41.24], [-2.82, -6.42, 39.25], [-8.35, -8.79, 38.24], [-9.38, -7.56, 37.29], [-9.47, -7.69, 35.19]], "relaxed_positions_A": [[-4.7, -1.91, 6.74], [-6.57, -0.22, 7.46], [-6.58, -4.73, 8.21], [-4.7, -3.11, 8.95], [-4.7, -7.51, 9.73], [-6.57, -1.5, 9.75], [-6.57, -5.93, 10.48], [-4.69, -4.29, 11.24], [-4.69, -8.78, 12.12], [-6.57, -7.04, 12.74], [-6.57, -2.56, 13.81], [-4.69, -4.31, 14.43], [-4.69, -8.78, 15.3], [-6.57, -1.46, 16.07], [-6.57, -5.93, 16.75], [-4.69, -3.02, 16.85], [-4.69, -7.49, 17.53], [-6.57, -0.18, 18.3], [-6.57, -4.65, 19.17], [-4.69, -6.39, 19.79], [-4.69, -1.92, 20.86], [-6.57, -0.17, 21.48], [-6.57, -4.65, 22.35], [-4.69, -3.01, 23.12], [-4.69, -7.5, 23.8], [-6.57, -1.45, 23.91], [-6.57, -5.94, 24.58], [-4.69, -4.3, 25.35], [-4.69, -8.78, 26.22], [-6.57, -7.04, 26.84], [-6.57, -2.56, 27.91], [-4.69, -4.31, 28.53], [-4.84, -8.62, 29.27], [-6.62, -1.18, 30.09], [-6.53, -5.75, 30.68], [-4.61, -2.88, 31.14], [-4.63, -7.32, 31.6], [-6.35, -0.03, 33.47], [-6.66, -3.81, 32.83], [-4.57, -5.33, 33.44], [-0.94, -1.91, 6.74], [-2.82, -0.22, 7.46], [-2.82, -4.73, 8.21], [-8.45, -3.11, 8.95], [-8.45, -7.51, 9.73], [-2.82, -1.5, 9.75], [-2.82, -5.93, 10.48], [-8.45, -4.29, 11.24], [-8.45, -8.78, 12.12], [-10.33, -7.04, 12.74], [-2.82, -2.56, 13.81], [-8.45, -4.31, 14.43], [-8.45, -8.78, 15.3], [-2.82, -1.46, 16.07], [-2.82, -5.93, 16.75], [-8.45, -3.02, 16.85], [-8.45, -7.49, 17.53], [-2.82, -0.18, 18.3], [-2.82, -4.65, 19.17], [-8.45, -6.39, 19.79], [-0.94, -1.92, 20.86], [-2.82, -0.17, 21.48], [-2.82, -4.65, 22.35], [-8.45, -3.01, 23.12], [-8.45, -7.5, 23.8], [-2.82, -1.45, 23.91], [-2.82, -5.94, 24.58], [-8.45, -4.3, 25.35], [-8.45, -8.78, 26.22], [-10.33, -7.04, 26.84], [-2.82, -2.56, 27.91], [-8.45, -4.31, 28.53], [-8.35, -8.62, 29.33], [-2.83, -1.29, 30.0], [-2.73, -5.99, 30.47], [-8.6, -2.94, 31.08], [-8.38, -7.25, 31.52], [-6.73, -8.72, 32.87], [-2.86, -3.31, 33.01], [-8.45, -5.61, 33.48], [-6.79, -1.65, 45.13], [-0.3, -0.44, 44.25], [-5.09, -8.19, 43.25], [-5.08, -8.2, 41.28], [-5.06, -8.21, 39.28], [-6.86, -1.62, 38.29], [-0.4, -0.42, 37.31], [-0.32, -0.39, 35.22], [-1.54, -3.44, 45.13], [-2.56, -2.23, 44.25], [-3.59, -1.02, 43.25], [-3.58, -1.03, 41.28], [-3.57, -1.02, 39.28], [-1.6, -3.4, 38.32], [-2.62, -2.19, 37.35], [-2.58, -2.26, 35.26], [-4.17, -2.55, 45.13], [-5.19, -1.34, 44.25], [-6.22, -0.13, 43.25], [-6.21, -0.14, 41.28], [-6.19, -0.15, 39.27], [-4.23, -2.5, 38.32], [-5.24, -1.33, 37.31], [-5.29, -1.29, 35.19], [-8.67, -6.13, 45.13], [-2.18, -4.92, 44.25], [-3.21, -3.71, 43.25], [-3.2, -3.72, 41.28], [-3.2, -3.72, 39.29], [-8.73, -6.1, 38.32], [-2.27, -4.87, 37.36], [-2.14, -4.97, 35.33], [-3.79, -5.23, 45.13], [-4.81, -4.03, 44.25], [-5.84, -2.81, 43.25], [-5.83, -2.82, 41.28], [-5.83, -2.81, 39.29], [-3.85, -5.2, 38.32], [-4.88, -3.96, 37.37], [-4.8, -4.04, 35.33], [-6.42, -4.34, 45.13], [-7.44, -3.13, 44.25], [-0.96, -1.92, 43.25], [-0.95, -1.93, 41.28], [-0.94, -1.92, 39.28], [-6.48, -4.3, 38.33], [-7.51, -3.1, 37.34], [-7.39, -3.11, 35.22], [-3.41, -7.92, 45.13], [-4.43, -6.71, 44.25], [-5.46, -5.5, 43.25], [-5.46, -5.51, 41.28], [-5.45, -5.52, 39.29], [-3.47, -7.9, 38.3], [-4.51, -6.7, 37.36], [-4.54, -6.61, 35.31], [-6.04, -7.02, 45.13], [-7.06, -5.82, 44.25], [-8.09, -4.61, 43.25], [-8.08, -4.61, 41.28], [-8.08, -4.62, 39.29], [-6.1, -7.01, 38.32], [-7.1, -5.79, 37.37], [-7.2, -5.87, 35.35], [-1.91, -0.75, 45.13], [-6.69, -8.5, 44.25], [-7.72, -7.29, 43.25], [-7.71, -7.3, 41.28], [-7.7, -7.32, 39.28], [-1.98, -0.72, 38.3], [-6.75, -8.47, 37.28], [-6.77, -8.56, 35.16], [-8.3, -8.81, 45.13], [-9.32, -7.61, 44.25], [-2.84, -6.4, 43.25], [-2.83, -6.4, 41.28], [-2.82, -6.42, 39.28], [-8.35, -8.78, 38.28], [-9.38, -7.55, 37.33], [-9.47, -7.69, 35.27]], "largest_force_eV_per_A": 0.047}, "notes_on_the_results": {"warnings": ["The joined cell has rearranged, moving an atom of Sn in Sn₂S₃ by 1.4 Å, and another search could end elsewhere."]}, "run_times": ["structure search with the learned potential PET-MAD and D3 (160 atoms): 304 s on 16 vCPUs (AMD EPYC).", "r²SCAN+rVV10 potentials and edges of a bulk crystal in our DFT code (20 atoms): 20 s on 16 vCPUs (AMD EPYC).", "HSE06 band edges of a bulk crystal in our DFT code (20 atoms): 7 s on 60 vCPUs (AMD EPYC).", "r²SCAN+rVV10 relaxation of a slab in our DFT code, 5 runs (80 to 160 atoms): 42 to 490 s each on 16 vCPUs (AMD EPYC, Intel Xeon).", "r²SCAN+rVV10 single point of a slab in our DFT code, 2 runs (160 atoms): 300 to 412 s each on 60 vCPUs (Intel Xeon).", "r²SCAN+rVV10 single point of a slab in our DFT code, 3 runs (80 atoms): 146 to 161 s each on 16 vCPUs (AMD EPYC, Intel Xeon)."]}